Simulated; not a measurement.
{"property": "nucleation of a metal on a surface: a small cluster, flat against heaped", "metal": "Sb", "atoms": 3, "substrate": "Cu(100)", "series": ["Sb clusters on Cu(100), by the number of atoms", "Clusters of 3 atoms on Cu(100), by the metal", "Clusters of 3 Sb atoms, by the substrate"], "slab": "The slab was cut from the bulk crystal, and its lowest 32 atoms are held. Its cell has 80 atoms.", "method": "Plane-wave PAW DFT, with a dipole correction, a 3×3 k-mesh and 0.15 eV of Gaussian smearing, from which the energies are extrapolated to none. r²SCAN+rVV10 (cutoff 450 eV) chose the structures. RPBE (420 eV) and PBEsol (420 eV) relaxed those again wherever they give a value, with no wider search. Each of these has its own lattice constant. In the DFT code each final energy had a search for lower electronic states with collinear spins, which doesn't try every magnetic order. There is no spin–orbit, zero-point or thermal term, and no vibrations were calculated. The free atom is in each method's lowest state, which needn't be the real atom's.", "search": "The learned potentials PET-MAD-S v1.6.0 and PET-OMat-S v1.0.0 (with D3) relaxed 200 random, grown and altered starts, and any that split or came within 4.3 Å of its periodic image was dropped. r²SCAN+rVV10 at 450 eV on a 2×2 k-mesh shifted off Γ began to relax 10 of their low structures, and went on with 6, of which 4 had the full settings. A potential also chose some of the relaxations' steps, but every structure here ends on DFT's own forces (at most 0.06 eV/Å, or 0.08 in the other relaxed methods).", "definitions": "A cluster is heaped if an atom sits on top of others, or stands over 1.2 Å above one and clearly further from the slab, so an upright one counts. Any other is called flat, and can be tilted, puckered or even three-dimensional. Either may be a saddle. One under which a bond of the slab has parted counts apart, as reacted. Reactions, alloying and defects weren't searched for. But for their difference, the energies are of the lower of flat and heaped, and a positive binding is a gain.", "known_errors": "This method missed our own marks against measurements. In r²SCAN+rVV10, dimers' binding on metals had a median error of 47% (0.09 eV; always guessing the measured median gives 34%), too strong in 6 of 14, with the right sign in 10 of 11 changes over 0.1 eV. Lone atoms' binding, nearly all on metals, had a median error of 26% (0.53 eV; always guessing the measured median gives 15%), too strong in 21 of 26, with the right sign in 48 of 62 changes over 0.1 eV. Whether the flat cluster of six is the lower gave the observed wetting in 50 of 59 pairs, and wrongly said 'wets' in 9 and 'does not wet' in 0, while guessing that metals alone are wetted gets 50. No nitride, silica or passivated face was among these. A search of twice the effort from another seed, on 25 random pairs of this sort, ended over 0.1 eV lower for 8 of 129 structures and as much higher for 1 (by at most 1.2 eV, or 11% of that one's binding against free atoms). It found 6 forms that the first hadn't, and missed 3. With a denser mesh (and a metal one layer thicker) or a wider sheet, the binding per atom of 12 clusters of four against free atoms moved by at most 0.09 eV (2%). Heaped less flat moved by at most 0.11 eV (10% of its mean size), but for one case whose new search missed the lowest heap, by 2.0 eV.", "energies_eV": {"binding per atom, against lone adatoms": {"r²SCAN+rVV10": 0.01, "PBEsol": 0.04}, "binding of the last atom, against a lone adatom": {"r²SCAN+rVV10": -0.09, "PBEsol": -0.05}, "binding per atom, against free atoms": {"r²SCAN+rVV10": 3.83, "PBEsol": 4.06}}, "agreement_on_the_sign": {"binding per atom, against lone adatoms": "too close to tell, as a value is within 0.04 eV of zero"}, "changes_of_form": ["In RPBE the flat cluster fell apart."], "forms_not_found": {"heaped": "Of the heaped structures that r²SCAN+rVV10 followed, 3 became flat."}, "structures_in_r²SCAN+rVV10": {"surface_cell_ang": [[10.07, 0.0], [0.0, 10.07]], "flat": {"shape": "planar", "raised_atoms": 0, "distances_between_neighbours_ang": [2.91, 3.56], "each_atom's_nearest_in_the_slab_ang": ["Cu 2.56, Cu 2.60, Cu 2.69, Cu 2.76", "Cu 2.56, Cu 2.57, Cu 2.68, Cu 2.71", "Cu 2.56, Cu 2.56, Cu 2.58, Cu 2.59"], "heights_over_the_clean_slab's_highest_atom_but_H_ang": [2.0, 1.96, 1.86], "largest_move_of_a_slab_atom_but_H_ang": 0.14, "bader_charge_e": 0.11, "atoms'_Hirshfeld_moments_muB": [0.0, 0.0, 0.0], "moment_of_the_cell_muB": 0.0, "work_function_eV": 4.69, "binding_within_the_cluster_lifted_off_and_frozen_eV": 2.67, "binding_of_that_frozen_cluster_to_the_slab_eV": 8.84, "distance_to_its_periodic_image_ang": 5.5, "atoms_from_its_middle_ang": ["Sb -0.92 0.19 0.06", "Sb -0.82 -2.72 0.02", "Sb 1.74 2.54 -0.08"], "nearest_slab_atoms_ang": ["Cu 2.99 3.81 -1.90", "Cu 0.48 -3.80 -1.90", "Cu -2.14 1.27 -1.92", "Cu 3.00 1.23 -1.89", "Cu -2.12 -3.82 -1.90", "Cu 0.42 3.80 -1.89", "Cu 0.43 1.25 -1.90", "Cu 0.47 -1.27 -1.82", "Cu -2.17 -1.27 -1.83"]}}, "lone_adatom": {"binding_against_the_free_atom_eV": {"r²SCAN+rVV10": 3.82, "RPBE": 3.02, "PBEsol": 4.02}, "in_r²SCAN+rVV10": {"each_atom's_nearest_in_the_slab_ang": ["Cu 2.55, Cu 2.55, Cu 2.55, Cu 2.55"], "heights_over_the_clean_slab's_highest_atom_but_H_ang": [1.81], "largest_move_of_a_slab_atom_but_H_ang": 0.08, "bader_charge_e": 0.0, "atoms'_Hirshfeld_moments_muB": [0.0], "moment_of_the_cell_muB": 0.0, "work_function_eV": 4.68}}, "free_atom's_unpaired_electrons": {"r²SCAN+rVV10": 3.0, "RPBE": 3.0, "PBEsol": 3.0}, "clean_slab_in_r²SCAN+rVV10": {"work_function_eV": 4.6}, "other_runs": "Those of the lone adatom, the clean slab and the other references are in this pair's record of two atoms, and each smaller cluster's in its own.", "run_times": ["search for a cluster's structures on the learned potential PET-MAD-S v1.6.0 (83 atoms): 484 s on 8 vCPUs (AMD EPYC).", "search for a cluster's structures on the learned potential PET-OMat-S v1.0.0 (83 atoms): 233 s on 8 vCPUs (Intel Xeon).", "r²SCAN+rVV10 points of a first look at a cluster (first steps chosen on PET-MAD-S v1.6.0, corrected to them), in the DFT code, 5 runs (83 atoms): 129 to 207 s each on 8 vCPUs (AMD EPYC 9755, Intel Xeon).", "r²SCAN+rVV10 points of a first look at a cluster (first steps chosen on PET-OMat-S v1.0.0, corrected to them), in the DFT code, 5 runs (83 atoms): 95 to 213 s each on 8 vCPUs (AMD EPYC, AMD EPYC 9755, Intel Xeon).", "r²SCAN+rVV10 points that relax a cluster, with the search for lower states (first steps chosen on PET-OMat-S v1.0.0, corrected to them), in the DFT code, 3 runs (83 atoms): 564 to 1,262 s each on 16 vCPUs (AMD EPYC, Intel Xeon).", "r²SCAN+rVV10 points that relax a cluster, with the search for lower states (first steps chosen on PET-MAD-S v1.6.0, corrected to them), in the DFT code (83 atoms): 1,319 s on 16 vCPUs (Intel Xeon).", "r²SCAN+rVV10 points that relax a cluster (first steps chosen on PET-OMat-S v1.0.0, corrected to them), in the DFT code (83 atoms): 721 s on 8 vCPUs (AMD EPYC 9755).", "RPBE points that relax a cluster, with the search for lower states (first steps chosen on PET-OMat-S v1.0.0, corrected to them), in the DFT code (83 atoms): 415 s on 16 vCPUs (Intel Xeon 6975P-C).", "PBEsol points that relax a cluster, with the search for lower states (first steps chosen on PET-OMat-S v1.0.0, corrected to them), in the DFT code (83 atoms): 633 s on 16 vCPUs (Intel Xeon).", "r²SCAN+rVV10 single points of a cluster lifted off its slab, with the search for lower states, in the DFT code (3 atoms): 83 s on 8 vCPUs (AMD EPYC)."]}